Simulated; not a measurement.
{"formula": "FrTiSe2", "space_group": "C2/c", "property": "relaxed structure and formation energy", "method": {"name": "r²SCAN+rVV10", "program": "dft", "known_error": "On compounds with a large volume per atom in our tests, it missed measured formation enthalpies by 0.06 eV per atom and volumes by 1.7% on average."}, "notes": ["A learned potential took the relaxation's first steps, and DFT finished it. No distortion of lower symmetry was looked for, except any that an order of spins or orbitals brings, so the crystal may be unstable against one.", "The values with spin–orbit coupling rest on a further run, with no atom moved and the spins started along c. All the others leave it out.", "The hull is built from a list of measured and predicted phases of these elements, in the same method. Most of those were relaxed by a learned potential and then loosely by DFT, which in a few left the potential's cell as it was.", "Our list of phases has no other structure of this formula, so none was compared.", "Nearly all the compounds of Fr from which the hull is built are copies of like elements' compounds, so a missing competing phase is likelier than usual.", "Francium has no stable isotope, so this crystal is radioactive.", "Its gap is called direct or indirect in the zone of the magnetic cell, which is twice as large as the crystal's primitive cell and folds its bands.", "Without a U, the gap in r²SCAN+rVV10 of a compound with moments on an open d shell can be several times too narrow.", "r²SCAN+rVV10 can choose the wrong magnetic order, or give one to a crystal that really has none."], "caution": "Some of these results are doubtful; see the notes after them.", "values": {"formation_energy_eV_per_atom": -1.437, "energy_above_hull_meV_per_atom": 0, "band_gap_eV": 0.9, "gap_is_direct": false, "least_direct_gap_eV": 1.02, "density_g_per_cm3": 5.0, "volume_Å3_per_atom": 35.62, "magnetic_order": "antiferromagnetic", "kind_of_order_is_decided_in_this_method": false, "net_moment_μB_per_formula_unit": 0.0, "formation_energy_with_spin_orbit_eV_per_atom": -1.438, "band_gap_with_spin_orbit_eV": 0.9, "dimensions_of_bonding": 3, "is_polar": false, "nearest_neighbours_Å": {"Ti–Se": 2.46, "Fr–Se": 3.8}, "neighbours": {"Fr": "8 Se at 3.80 to 3.95 Å", "Ti": "4 Se at 2.46 Å and 2 Ti at 3.07 Å [TiSe₄ tetrahedron, angles 103 to 116°]", "Se": "2 Ti at 2.46 Å (77° apart) and 4 Fr at 3.80 to 3.95 Å"}, "lowest_mixture_of_other_formulas": [{"formula": "FrTi6Se8", "space_group": "P-3", "share_of_atoms": 0.375, "formation_energy_eV_per_atom": -1.416, "structure_is_by_analogy": true}, {"formula": "Fr5Ti2Se6", "space_group": "C2/c", "share_of_atoms": 0.325, "formation_energy_eV_per_atom": -1.434, "structure_is_by_analogy": true}, {"formula": "Fr2TiSe3", "space_group": "Cmcm", "share_of_atoms": 0.3, "formation_energy_eV_per_atom": -1.47, "structure_is_by_analogy": true}], "energy_above_that_mixture_meV_per_atom": 0}, "structure": {"cell": {"a": 7.786, "b": 12.942, "c": 6.129, "beta": 112.69}, "sites": [["Fr", "4e", 0, 0.1489, 0.25], ["Ti", "4e", 0, 0.5028, 0.25], ["Se", "8f", 0.1916, 0.3965, 0.0994]], "relaxed_in": "r²SCAN+rVV10", "before_relaxation": {"source": "a guess, made by putting other elements into another crystal's structure, with its cell estimated from like compounds, by learned potentials and a fit to DFT's volumes", "space_group": "C2/c", "cell": {"a": 7.829, "b": 12.912, "c": 6.169, "beta": 112.82}, "sites": [["Fr", "4e", 0, 0.1478, 0.25], ["Ti", "4e", 0, 0.5019, 0.25], ["Se", "8f", 0.1948, 0.3955, 0.0998]]}}, "notes_on_the_results": {"notes": ["Through its 4 Se, Ti shares edges with 2 Ti. That count leaves out Fr.", "The formation energy is relative to bcc Fr (a calculated form, as the solid has never been made), ω-Ti (lower in r²SCAN+rVV10 than its usual form) and trigonal Se.", "The relaxed crystal is itself among the listed phases, one built by analogy with a form of CsTiSe₂.", "The magnetic order is undecided, since the lowest states are too close to rank with confidence."]}, "run_times": {"relaxation_and_ground_state": ["The learned potential PET-MAD, first guess at the structure, which DFT may not use (8 atoms): 10 s on 4 vCPUs (AMD EPYC).", "r²SCAN+rVV10 single point, 6 runs (8 atoms): from 46 s (80 k-points, light settings) to 77 s (36 k-points, spin-polarised) on 4 vCPUs, summing to 6.1 min.", "r²SCAN+rVV10 single point, 8 runs (spin-polarised): from 12 s to 67 s (both of those: 16 atoms, 40 k-points, light settings) on 16 vCPUs, summing to 4.7 min.", "r²SCAN+rVV10 relaxation, 4 runs (spin-polarised): from 47 s (8 atoms, 160 k-points, 2 steps) to 4.7 min (8 atoms, 80 k-points, 12 steps) on 16 vCPUs, summing to 9.0 min.", "r²SCAN+rVV10 single point with band energies, 3 runs (16 atoms, spin-polarised): from 31 s (24 k-points, bands at 13 k-points) to 4.0 min (80 k-points, bands at 156 k-points) on 16 vCPUs, summing to 6.6 min.", "r²SCAN+rVV10+SOC single point with band energies (16 atoms, 24 k-points, bands at 13 k-points): 3.3 min on 16 vCPUs (AMD EPYC).", "Together these used 6.7 vCPU-hours."]}}